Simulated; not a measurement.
{"property": "energy of slip along a plane", "host": "ZnO", "host_structure": "wurtzite", "slip": "slip by 1/3[1 -1 0 0] on (0 0 0 1), in the glide set", "condition": "+2% of biaxial strain", "series": ["The slip by 1/3[1 -1 0 0] on (0 0 0 1), in the glide set in wurtzite ZnO, by biaxial strain"], "definition": "It's the generalised stacking-fault energy: the excess over the perfect crystal, for each unit of area, as the crystal above a plane slips on that below. Its highest value is the unstable fault energy, and isn't a dislocation's Peierls barrier. On the straight path the atoms and the cell relax only along the normal. No atom relaxes along the vector, and the plane keeps its smallest cell, so a lower route may exist. Where the plane has unlike gaps between its layers of atoms, the curve is for one of them, which the structure shows. The strain lies in the fault's plane, and the crystal is free along the normal.", "method": "r²SCAN, with plane waves and PAW, in a leaning periodic cell of 16 atoms with no vacuum, and one slip plane in its 20 Å. The learned potential PET-MAD mapped 77 shifts, up to 0.7 Å to either side of the straight path, in the unstrained neutral crystal. It found no route over 4% lower, and r²SCAN's top fell by under 2% when it was shaken and freed sideways. The plane waves faded out smoothly about a cutoff of 540 eV, with Gaussian smearing of 0.05 eV, and energies are taken to zero width. It was relaxed on 8×8×1 k-points, and its energy is on 14×14×1. The DFT code's search for lower electronic states ran on each final structure, and included magnetic ones. HSE06, PBEsol and LDA repeated the highest points and the end as single points on r²SCAN's structures, at 510, 510 and 510 eV. The structures were scaled by 0.999 for PBEsol and 0.986 for LDA, which brings the pure host to that functional's own volume. HSE06 took the coarser mesh, and its energies add r²SCAN's change from that to the finer one. There is no spin–orbit coupling, and no vibration or temperature. Neighbours are listed out to 2.40 Å, or to 1.22 times the nearest one's distance if that is more.", "known_errors": "The energy of slip hasn't been checked against measurements. Cells half as long again moved six curves' tops by 0.3% on average. A search on a wider grid, with about four times the points, found no lower unbroken path for any of 20 curves drawn at random. The effect of strain or of carriers hasn't been checked against measurements.", "geometry_r2SCAN": {"vector_in_the_printed_cells_ang": [0.0, 1.905, 0.0], "its_length_ang": 1.905, "gap_between_the_atomic_planes_ang": 0.559}, "straight_path": {"highest_energy_mJ_per_m2": {"r2SCAN": 946, "HSE06": 942, "PBEsol": 887, "LDA": 995}, "agreement": "The methods agree on the sign. They span 108, or 11% of their mean size.", "its_share_of_the_vector": 0.5, "steepest_slope_r2SCAN_GPa": 16.11, "curve_r2SCAN": {"share_of_the_vector": [0.1, 0.2, 0.3, 0.4, 0.5, 0.6, 0.7, 0.8, 0.9, 1.0], "energy_mJ_per_m2": [169, 468, 724, 886, 946, 907, 769, 537, 259, 102], "restoring_stress_GPa": [14.61, 15.42, 11.12, 5.8, 0.56, -4.64, -9.89, -14.17, -13.62, 0.0], "expansion_along_the_normal_ang": [0.05, 0.14, 0.22, 0.27, 0.29, 0.28, 0.24, 0.17, 0.09, 0.05], "gap_on_the_mesh_eV": [1.61, 1.49, 1.38, 1.3, 1.26, 1.27, 1.32, 1.4, 1.48, 1.53], "shortest_distance_across_the_plane_ang": ["O–Zn 1.91", "O–Zn 1.87", "O–Zn 1.85", "O–Zn 1.84", "O–Zn 1.83", "O–Zn 1.84", "O–Zn 1.85", "O–Zn 1.87", "O–Zn 1.92", "O–Zn 1.99"]}, "at_the_highest_point_r2SCAN": {"on_the_coarser_mesh_mJ_per_m2": 946, "nearest_inequivalent_atoms": [{"element": "O", "height_ang": -2.95, "neighbours_ang": "1 Zn at 1.974, 3 Zn at 1.993", "bader_charge_e": -1.28}, {"element": "Zn", "height_ang": -2.36, "neighbours_ang": "1 O at 1.964, 3 O at 1.993", "bader_charge_e": 1.3}, {"element": "O", "height_ang": -0.4, "neighbours_ang": "2 Zn at 1.832, 1 Zn at 1.964", "bader_charge_e": -1.27}, {"element": "Zn", "height_ang": 0.4, "neighbours_ang": "2 O at 1.832, 1 O at 1.977", "bader_charge_e": 1.25}, {"element": "O", "height_ang": 2.38, "neighbours_ang": "1 Zn at 1.977, 3 Zn at 1.994", "bader_charge_e": -1.29}, {"element": "Zn", "height_ang": 2.96, "neighbours_ang": "1 O at 1.974, 3 O at 1.994", "bader_charge_e": 1.28}], "cell_ang": [[3.3, 0.0, 0.0], [1.65, 2.858, 0.0], [0.0, 0.953, 20.695]], "atoms_ang": ["Zn 1.650 0.953 0.149", "O 1.650 0.953 2.124", "Zn 3.300 1.905 2.711", "O 3.300 1.905 4.686", "Zn 1.650 0.953 5.273", "O 1.650 0.953 7.247", "Zn 3.300 1.905 7.832", "O 3.300 1.905 9.796", "Zn 1.650 1.905 10.592", "O 1.650 1.905 12.569", "Zn 3.300 2.858 13.158", "O 3.300 2.858 15.132", "Zn 1.650 1.905 15.720", "O 1.650 1.905 17.695", "Zn 3.300 2.858 18.282", "O 3.300 2.858 20.257"]}}, "energy_at_the_straight_path's_end_mJ_per_m2": {"r2SCAN": 102, "HSE06": 117, "PBEsol": 82.6, "LDA": 80.4}, "perfect_crystal_r2SCAN": {"space_group": "P6_3mc (186)", "unstrained_cell_to_which_the_indices_refer": {"a_ang": 3.236, "b_ang": 3.236, "c_ang": 5.212, "alpha": 90.0, "beta": 90.0, "gamma": 120.0}, "bulk_modulus_at_fixed_shape_and_sites_GPa": 150, "unstrained_gap_eV": 1.26, "stress_xx_yy_zz_GPa_tension_positive": [4.3, 4.3, 0.0], "atoms": [{"element": "Zn", "neighbours_ang": "3 O at 1.986, 1 O at 1.992", "bader_charge_e": 1.29}, {"element": "O", "neighbours_ang": "3 Zn at 1.986, 1 Zn at 1.992", "bader_charge_e": -1.29}]}, "run_times": ["r²SCAN relaxation of the perfect crystal, in the DFT code (4 atoms): 13 s on 8 vCPUs (AMD EPYC).", "a search of paths of slip on the learned potential PET-MAD (8 atoms): 18 s on 16 vCPUs (Intel Xeon).", "r²SCAN single points of the perfect crystal, in the DFT code (16 atoms): 17 s on 8 vCPUs (AMD EPYC).", "r²SCAN relaxations and single points along a slip, in the DFT code, 2 runs (16 atoms): 37 to 187 s each on 16 vCPUs (AMD EPYC).", "HSE06 single points on r²SCAN's structures, in the DFT code (16 atoms): 19 s on one H200.", "PBEsol search for the perfect crystal's volume, in the DFT code (4 atoms): 4 s on 8 vCPUs (AMD EPYC).", "PBEsol single points on r²SCAN's structures, in the DFT code (16 atoms): 32 s on 16 vCPUs (AMD EPYC).", "LDA search for the perfect crystal's volume, in the DFT code (4 atoms): 6 s on 8 vCPUs (AMD EPYC).", "LDA single points on r²SCAN's structures, in the DFT code (16 atoms): 25 s on 16 vCPUs (AMD EPYC)."]}